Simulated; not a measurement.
{"material": "R-3m Bi₂Te₃(0001) on C2/m AlNbO₄(20-1)", "family": "junctions of semiconductors and insulators", "design": {"substrate": "AlNbO4", "film": "Bi2Te3", "fit": 1}, "method": "One abrupt interface between two stoichiometric slabs in vacuum, at 0 K, with the film strained to the substrate. Indices are on the axes of each space group's standard setting. Each crystal was relaxed beforehand in r²SCAN+rVV10 in VASP. The learned potential PET-MAD ranked its faces and endings, and with D3 chose the arrangement, and but for magnetic metals and some other magnets set the film's thinning and inner displacements and each slab's far face, which DFT holds as they are. r²SCAN+rVV10 in our DFT code (PAW, 480 eV, dipole correction) relaxed up to 6 Å on each side of the interface, and the same atoms of each slab alone, for up to three pairs of endings. The values are those of the pair with the highest work of separation less the cost of its two cuts, which is the potential's less what the bare slabs gain in DFT. Band edges are those of the unstrained bulk crystals in HSE06, plus any spin–orbit shift, lined up by the atoms' potentials in each slab's middle, and followed to the interface along any field there. The spin–orbit shifts of Bi₂Te₃ are HSE06's own, on that build. They're how far the whole zone's edges move, against the mean potential, when the coupling is turned on. The spin–orbit shifts of AlNbO₄ are from r²SCAN in VASP.", "check_against_measurements": {"summary": "The valence offsets were compared with published measurements on 103 pairs, whatever face was measured, and the conduction offsets on 40, many of them derived from measured gaps. They were 0.91 and 0.93 eV off (root mean square). Half of the valence offsets were within 0.38 eV, but 19 missed by over 1 eV, and the worst by 3.9 eV. Sorted afterwards, those with a face that is said to be made neutral by a partly filled plane, or with a warning of a field, did no better than predicting no change, and those with a gap of over 6 eV were about 1.2 eV off. The work and the dipole are unchecked. About a fifth of the library was added after this comparison: most of its magnets, ordered alloys and semimetals, every crystal of over 24 atoms, and those with Pr, Nd or a noble gas.", "properties": {"valence offset": {"bar": "missed, with a mean error in a change of 0.92 eV, against a bar of 0.35 and 1.76 for predicting no change", "least_change_taken_as_resolved": "0.95 eV"}, "conduction offset": {"bar": "missed, with a mean error in a change of 0.70 eV, against a bar of 0.35 and 1.42 for predicting no change", "least_change_taken_as_resolved": "0.95 eV"}}}, "known_limit": "Our DFT code often warns that a k-mesh, which is shifted off Γ, lacks the crystal's symmetry. For 107 bulk crystals with that warning, the HSE06 gaps were within 0.1 eV of VASP's. Its effect on the slabs is untested.", "warnings": ["Nothing tests how far the two crystals would react in time, or whether this interface could be grown. Other faces, endings or oxygen contents can give very different values."], "caution": "Some of these results are doubtful; see the notes after them.", "substrate": {"formula": "AlNbO4", "space_group": "C2/m", "lattice_lengths_A": [12.107, 3.755, 6.469], "face": "(20-1)", "cells_in_the_ending": 1, "outer_planes_before_relaxing": "O, Nb at 0.6 Å, O₂ at 1.7 Å, AlO at 2.4 Å (the cut goes through a plane of Nb₂O, and leaves it partly filled, with Nb)", "on_the_relaxed_bare_face": "each element's outermost atom lies at a depth of 0.0 Å for O, 0.7 Å for Nb and 2.8 Å for Al", "hse06_gap_eV": 5.11, "r2scan_rvv10_gap_without_spin_orbit_coupling_eV": 4.04, "spin_orbit_coupling_included": true, "bare_ionisation_energy_eV": 7.08, "bare_electron_affinity_eV": 1.97}, "film": {"formula": "Bi2Te3", "space_group": "R-3m", "lattice_lengths_A": [4.393, 4.393, 31.582], "face": "(0001)", "cells_in_the_ending": 1, "outer_planes_before_relaxing": "Te, Bi at 1.7 Å", "on_the_relaxed_bare_face": "each element's outermost atom lies at a depth of 0.0 Å for Te and 1.7 Å for Bi", "note": "The lattice lengths are the unstrained crystal's, and the bare levels the strained film's.", "hse06_gap_eV": 0.08, "r2scan_rvv10_gap_without_spin_orbit_coupling_eV": 0.72, "spin_orbit_coupling_included": true, "bare_ionisation_energy_eV": 5.29, "bare_electron_affinity_eV": 5.21}, "fit": "5 cells of Bi₂Te₃(0001) on 3 of AlNbO₄(20-1), with [10-10] along [1-12], in 83.2 Å² and 219 atoms; the film is strained by +4.6% and −4.9% in the plane and +0.5% along its normal", "values": {"valence_offset_eV": 1.29, "conduction_offset_eV": -3.74, "work_of_separation_J_per_m2": 0.25, "shortest_distance_across_A": 3.07, "interface_dipole_eV": -0.5, "alignment": "straddling (type I), with the lower conduction edge in Bi₂Te₃ and the higher valence edge in Bi₂Te₃"}, "standard_errors": {}, "definitions": {"valence_offset_eV": "The film's valence edge less the substrate's.", "conduction_offset_eV": "The film's conduction edge less the substrate's.", "work_of_separation_J_per_m2": "The energy to part the interface into two relaxed slabs, with the film still strained.", "shortest_distance_across_A": "The shortest distance between an atom of the substrate and one of the film.", "interface_dipole_eV": "How far joining raises the film's levels against the substrate's, from where a common vacuum level puts them."}, "search": ["the learned potential PET-MAD, with D3's dispersion, relaxed 32 placings, and has a work of separation of 0.27 J/m² for this one", "AlNbO₄ ends, before relaxing and in one cell of its face, in O, Nb at 0.6 Å, O₂ at 1.7 Å, AlO at 2.4 Å (the cut goes through a plane of Nb₂O, and leaves it partly filled, with Nb)", "Bi₂Te₃ ends, before relaxing and in one cell of its face, in Te, Bi at 1.7 Å"], "other_endings": [], "bonding": "shortest distance across 3.07 Å (Te–O, the film's atom first); contacts within 1.17 times their covalent radii and 0.7 Å of both atoms' shortest: Te–Nb 2.4 per nm² at 3.20–3.22 Å", "structure": {"cell_A": [[-1.877, 7.384, 0.0], [-11.265, 0.0, 0.0], [0.0, 0.0, 67.2]], "symbols": "O Nb O O O Al Al O O O O Nb Nb O O O O Al Al O O O O Nb Nb O O O O Al Al O O O O Nb Nb O O O O Al Al O O O Nb O O Nb O O O Al Al O O O O Nb Nb O O O O Al Al O O O O Nb Nb O O O O Al Al O O O O Nb Nb O O O O Al Al O O O Nb O O Nb O O O Al Al O O O O Nb Nb O O O O Al Al O O O O Nb Nb O O O O Al Al O O O O Nb Nb O O O O Al Al O O O Nb O Te Bi Te Bi Te Te Bi Te Bi Te Te Bi Te Bi Te Te Bi Te Bi Te Te Bi Te Bi Te Te Bi Te Bi Te Te Bi Te Bi Te Te Bi Te Bi Te Te Bi Te Bi Te Te Bi Te Bi Te Te Bi Te Bi Te Te Bi Te Bi Te Te Bi Te Bi Te Te Bi Te Bi Te Te Bi Te Bi Te", "substrate_atoms": 144, "positions_from_the_learned_potential_A": [[-3.75, 5.11, 7.44], [-5.63, 5.04, 8.16], [-5.63, 3.5, 9.05], [-5.64, 6.37, 9.32], [-3.75, 1.67, 9.98], [-5.63, 2.07, 10.2], [-3.75, 0.05, 10.88], [-5.63, 0.38, 11.08], [-5.63, 2.94, 11.79], [-5.63, 5.83, 11.84], [-3.76, 0.97, 12.68], [-5.63, 4.42, 12.93], [-5.63, 1.07, 13.22], [-3.76, 4.5, 13.49], [-3.75, 7.04, 14.32], [-5.63, 2.56, 14.35], [-5.63, 5.06, 15.02], [-3.75, 5.43, 15.2], [-5.63, 3.36, 16.01], [-3.75, 3.73, 16.18], [-3.75, 6.24, 16.86], [-5.63, 1.75, 16.89], [-5.63, 4.29, 17.72], [-5.63, 0.34, 17.99], [-3.75, 4.41, 18.27], [-3.75, 0.46, 18.54], [-3.75, 3.0, 19.37], [-3.75, 5.9, 19.4], [-5.63, 1.02, 20.07], [-3.75, 1.39, 20.25], [-3.75, 6.7, 21.06], [-5.63, 7.07, 21.23], [-3.75, 2.19, 21.91], [-3.75, 5.09, 21.94], [-5.63, 0.25, 22.76], [-3.75, 3.68, 23.04], [-3.76, 0.33, 23.32], [-5.63, 3.77, 23.58], [-5.63, 6.3, 24.4], [-3.75, 1.81, 24.45], [-3.75, 4.37, 25.16], [-5.63, 4.69, 25.36], [-3.76, 2.67, 26.04], [-5.63, 3.08, 26.25], [-5.63, 5.74, 26.91], [-3.76, 1.25, 27.16], [-5.63, 7.09, 28.07], [-3.79, 7.02, 28.73], [-11.26, 5.11, 7.44], [-1.88, 5.04, 8.16], [-1.88, 3.5, 9.05], [-1.88, 6.37, 9.32], [-11.26, 1.67, 9.98], [-1.88, 2.07, 10.2], [-11.26, 0.05, 10.88], [-1.88, 0.38, 11.08], [-1.88, 2.94, 11.79], [-1.88, 5.83, 11.84], [-11.26, 0.97, 12.68], [-1.88, 4.42, 12.93], [-1.88, 1.07, 13.22], [-11.26, 4.5, 13.49], [-11.26, 7.04, 14.32], [-1.88, 2.56, 14.35], [-1.88, 5.06, 15.02], [-11.26, 5.43, 15.2], [-1.88, 3.36, 16.01], [-11.26, 3.73, 16.18], [-11.26, 6.24, 16.86], [-1.88, 1.75, 16.89], [-1.88, 4.29, 17.72], [-1.88, 0.34, 17.99], [-11.26, 4.41, 18.27], [-11.26, 0.46, 18.54], [-11.26, 3.0, 19.37], [-11.26, 5.9, 19.4], [-1.88, 1.02, 20.07], [-11.26, 1.39, 20.25], [-11.26, 6.7, 21.06], [-1.88, 7.07, 21.23], [-11.26, 2.19, 21.91], [-11.26, 5.09, 21.94], [-1.88, 0.25, 22.76], [-11.26, 3.68, 23.04], [-11.26, 0.33, 23.33], [-1.87, 3.78, 23.58], [-1.87, 6.3, 24.42], [-11.26, 1.8, 24.48], [-11.26, 4.37, 25.18], [-1.87, 4.7, 25.38], [-11.26, 2.67, 26.07], [-1.88, 3.08, 26.27], [-1.89, 5.75, 26.95], [-11.28, 1.27, 27.25], [-1.88, 7.08, 28.12], [-11.25, 7.02, 28.72], [-7.51, 5.11, 7.44], [-9.39, 5.04, 8.16], [-9.39, 3.5, 9.05], [-9.39, 6.37, 9.32], [-7.51, 1.67, 9.98], [-9.39, 2.07, 10.2], [-7.51, 0.05, 10.88], [-9.39, 0.38, 11.08], [-9.39, 2.94, 11.79], [-9.39, 5.83, 11.84], [-7.51, 0.97, 12.68], [-9.39, 4.42, 12.93], [-9.39, 1.07, 13.22], [-7.51, 4.5, 13.49], [-7.51, 7.04, 14.32], [-9.39, 2.56, 14.35], [-9.39, 5.06, 15.02], [-7.51, 5.43, 15.2], [-9.39, 3.36, 16.01], [-7.51, 3.73, 16.18], [-7.51, 6.24, 16.86], [-9.39, 1.75, 16.89], [-9.39, 4.29, 17.72], [-9.39, 0.34, 17.99], [-7.51, 4.41, 18.27], [-7.51, 0.46, 18.54], [-7.51, 3.0, 19.37], [-7.51, 5.9, 19.4], [-9.39, 1.02, 20.07], [-7.51, 1.39, 20.25], [-7.51, 6.7, 21.06], [-9.39, 7.07, 21.23], [-7.51, 2.19, 21.91], [-7.51, 5.09, 21.94], [-9.39, 0.25, 22.76], [-7.51, 3.68, 23.04], [-7.51, 0.33, 23.33], [-9.39, 3.77, 23.59], [-9.39, 6.3, 24.42], [-7.52, 1.81, 24.47], [-7.51, 4.37, 25.16], [-9.39, 4.7, 25.4], [-7.5, 2.68, 26.05], [-9.39, 3.08, 26.28], [-9.36, 5.76, 26.96], [-7.49, 1.28, 27.22], [-9.37, 7.12, 28.11], [-7.47, 7.02, 28.75], [-1.26, 1.3, 59.76], [-10.06, 0.83, 58.06], [-2.32, 6.27, 56.0], [-0.94, 1.38, 53.96], [-9.77, 0.9, 52.24], [-2.33, 6.27, 49.19], [-11.16, 5.78, 47.47], [-9.86, 0.88, 45.43], [-2.19, 6.31, 43.38], [-11.02, 5.82, 41.66], [-9.96, 0.85, 38.61], [-2.27, 6.28, 36.89], [-0.92, 1.39, 34.87], [-9.65, 0.98, 32.82], [-1.91, 6.36, 31.22], [-11.39, 5.73, 59.76], [-8.94, 5.26, 58.06], [-10.58, 3.32, 56.0], [-11.08, 5.81, 53.96], [-8.64, 5.33, 52.24], [-10.59, 3.31, 49.19], [-8.15, 2.83, 47.47], [-8.74, 5.31, 45.43], [-10.45, 3.35, 43.38], [-8.01, 2.87, 41.66], [-8.83, 5.28, 38.61], [-10.53, 3.32, 36.89], [-11.02, 5.81, 34.82], [-8.53, 5.3, 32.76], [-10.19, 3.39, 31.0], [-7.26, 7.21, 59.76], [-4.81, 6.73, 58.06], [-6.45, 4.79, 56.0], [-6.95, 7.29, 53.96], [-4.51, 6.81, 52.24], [-6.46, 4.79, 49.19], [-4.02, 4.31, 47.47], [-4.61, 6.78, 45.43], [-6.32, 4.83, 43.38], [-3.88, 4.35, 41.66], [-4.7, 6.76, 38.61], [-6.4, 4.8, 36.89], [-6.92, 7.3, 34.84], [-4.44, 6.83, 32.78], [-6.06, 4.88, 31.04], [-8.39, 2.78, 59.76], [-5.93, 2.3, 58.06], [-7.58, 0.36, 56.0], [-8.07, 2.86, 53.96], [-5.64, 2.38, 52.24], [-7.58, 0.36, 49.19], [-7.03, 7.26, 47.47], [-5.73, 2.35, 45.43], [-7.45, 0.4, 43.38], [-6.89, 7.3, 41.66], [-5.83, 2.33, 38.61], [-7.53, 0.37, 36.89], [-8.0, 2.88, 34.86], [-5.45, 2.47, 32.81], [-7.23, 0.47, 31.21], [-4.26, 4.26, 59.76], [-1.8, 3.78, 58.06], [-3.45, 1.84, 56.0], [-3.94, 4.34, 53.96], [-1.5, 3.86, 52.24], [-3.45, 1.84, 49.19], [-1.02, 1.35, 47.47], [-1.6, 3.83, 45.43], [-3.32, 1.88, 43.38], [-0.88, 1.39, 41.66], [-1.7, 3.81, 38.61], [-3.4, 1.85, 36.89], [-3.87, 4.35, 34.83], [-1.33, 3.81, 32.8], [-3.08, 1.91, 31.06]], "relaxed_positions_A": [[-3.75, 5.11, 7.44], [-5.63, 5.04, 8.16], [-5.63, 3.5, 9.05], [-5.64, 6.37, 9.32], [-3.75, 1.67, 9.98], [-5.63, 2.07, 10.2], [-3.75, 0.05, 10.88], [-5.63, 0.38, 11.08], [-5.63, 2.94, 11.79], [-5.63, 5.83, 11.84], [-3.76, 0.97, 12.68], [-5.63, 4.42, 12.93], [-5.63, 1.07, 13.22], [-3.76, 4.5, 13.49], [-3.75, 7.04, 14.32], [-5.63, 2.56, 14.35], [-5.63, 5.06, 15.02], [-3.75, 5.43, 15.2], [-5.63, 3.36, 16.01], [-3.75, 3.73, 16.18], [-3.75, 6.24, 16.86], [-5.63, 1.75, 16.89], [-5.63, 4.29, 17.72], [-5.63, 0.34, 17.99], [-3.75, 4.41, 18.27], [-3.75, 0.46, 18.54], [-3.75, 3.0, 19.37], [-3.75, 5.9, 19.4], [-5.63, 1.02, 20.07], [-3.75, 1.39, 20.25], [-3.75, 6.7, 21.06], [-5.63, 7.07, 21.23], [-3.75, 2.19, 21.91], [-3.75, 5.09, 21.94], [-5.63, 0.24, 22.76], [-3.75, 3.68, 23.04], [-3.75, 0.35, 23.31], [-5.63, 3.79, 23.58], [-5.63, 6.3, 24.39], [-3.75, 1.82, 24.46], [-3.75, 4.38, 25.15], [-5.63, 4.71, 25.35], [-3.76, 2.69, 26.04], [-5.63, 3.1, 26.26], [-5.63, 5.76, 26.9], [-3.76, 1.27, 27.18], [-5.63, 7.1, 28.06], [-3.79, 7.03, 28.76], [-11.26, 5.11, 7.44], [-1.88, 5.04, 8.16], [-1.88, 3.5, 9.05], [-1.88, 6.37, 9.32], [-11.26, 1.67, 9.98], [-1.88, 2.07, 10.2], [-11.26, 0.05, 10.88], [-1.88, 0.38, 11.08], [-1.88, 2.94, 11.79], [-1.88, 5.83, 11.84], [-11.26, 0.97, 12.68], [-1.88, 4.42, 12.93], [-1.88, 1.07, 13.22], [-11.26, 4.5, 13.49], [-11.26, 7.04, 14.32], [-1.88, 2.56, 14.35], [-1.88, 5.06, 15.02], [-11.26, 5.43, 15.2], [-1.88, 3.36, 16.01], [-11.26, 3.73, 16.18], [-11.26, 6.24, 16.86], [-1.88, 1.75, 16.89], [-1.88, 4.29, 17.72], [-1.88, 0.34, 17.99], [-11.26, 4.41, 18.27], [-11.26, 0.46, 18.54], [-11.26, 3.0, 19.37], [-11.26, 5.9, 19.4], [-1.88, 1.02, 20.07], [-11.26, 1.39, 20.25], [-11.26, 6.7, 21.06], [-1.88, 7.07, 21.23], [-11.26, 2.19, 21.91], [-11.26, 5.09, 21.94], [-1.87, 0.24, 22.76], [-11.26, 3.68, 23.04], [-11.26, 0.34, 23.32], [-1.87, 3.79, 23.58], [-1.87, 6.31, 24.41], [-11.26, 1.82, 24.47], [-11.26, 4.38, 25.16], [-1.88, 4.71, 25.37], [-11.26, 2.68, 26.06], [-1.88, 3.1, 26.27], [-1.89, 5.77, 26.94], [-11.27, 1.28, 27.25], [-1.88, 7.09, 28.11], [-11.25, 7.02, 28.73], [-7.51, 5.11, 7.44], [-9.39, 5.04, 8.16], [-9.39, 3.5, 9.05], [-9.39, 6.37, 9.32], [-7.51, 1.67, 9.98], [-9.39, 2.07, 10.2], [-7.51, 0.05, 10.88], [-9.39, 0.38, 11.08], [-9.39, 2.94, 11.79], [-9.39, 5.83, 11.84], [-7.51, 0.97, 12.68], [-9.39, 4.42, 12.93], [-9.39, 1.07, 13.22], [-7.51, 4.5, 13.49], [-7.51, 7.04, 14.32], [-9.39, 2.56, 14.35], [-9.39, 5.06, 15.02], [-7.51, 5.43, 15.2], [-9.39, 3.36, 16.01], [-7.51, 3.73, 16.18], [-7.51, 6.24, 16.86], [-9.39, 1.75, 16.89], [-9.39, 4.29, 17.72], [-9.39, 0.34, 17.99], [-7.51, 4.41, 18.27], [-7.51, 0.46, 18.54], [-7.51, 3.0, 19.37], [-7.51, 5.9, 19.4], [-9.39, 1.02, 20.07], [-7.51, 1.39, 20.25], [-7.51, 6.7, 21.06], [-9.39, 7.07, 21.23], [-7.51, 2.19, 21.91], [-7.51, 5.09, 21.94], [-9.39, 0.24, 22.76], [-7.51, 3.68, 23.04], [-7.51, 0.34, 23.31], [-9.39, 3.79, 23.59], [-9.39, 6.31, 24.4], [-7.51, 1.82, 24.47], [-7.51, 4.38, 25.15], [-9.39, 4.71, 25.37], [-7.5, 2.69, 26.05], [-9.38, 3.09, 26.28], [-9.36, 5.77, 26.93], [-7.49, 1.28, 27.22], [-9.37, 7.11, 28.1], [-7.47, 7.01, 28.77], [-1.25, 1.3, 59.78], [-10.06, 0.82, 58.08], [-2.32, 6.26, 56.02], [-0.94, 1.38, 53.98], [-9.76, 0.9, 52.26], [-2.32, 6.26, 49.21], [-11.15, 5.78, 47.49], [-9.86, 0.87, 45.45], [-2.19, 6.3, 43.4], [-11.01, 5.82, 41.68], [-9.96, 0.85, 38.63], [-2.27, 6.27, 36.91], [-0.91, 1.39, 34.89], [-9.66, 0.97, 32.86], [-1.93, 6.35, 31.23], [-11.39, 5.73, 59.78], [-8.93, 5.25, 58.08], [-10.58, 3.31, 56.02], [-11.07, 5.81, 53.98], [-8.63, 5.33, 52.26], [-10.58, 3.31, 49.21], [-8.15, 2.82, 47.49], [-8.73, 5.3, 45.45], [-10.45, 3.35, 43.4], [-8.01, 2.86, 41.68], [-8.83, 5.28, 38.63], [-10.53, 3.32, 36.91], [-11.02, 5.81, 34.85], [-8.54, 5.32, 32.79], [-10.21, 3.4, 31.04], [-7.26, 7.2, 59.78], [-4.8, 6.73, 58.08], [-6.45, 4.79, 56.02], [-6.94, 7.28, 53.98], [-4.5, 6.8, 52.26], [-6.45, 4.78, 49.21], [-4.02, 4.3, 47.49], [-4.6, 6.78, 45.45], [-6.32, 4.82, 43.4], [-3.88, 4.34, 41.68], [-4.7, 6.75, 38.63], [-6.4, 4.79, 36.91], [-6.91, 7.3, 34.86], [-4.45, 6.83, 32.78], [-6.08, 4.88, 31.06], [-8.39, 2.77, 59.78], [-5.93, 2.3, 58.08], [-7.57, 0.36, 56.02], [-8.07, 2.85, 53.98], [-5.63, 2.37, 52.26], [-7.58, 0.35, 49.21], [-7.02, 7.25, 47.49], [-5.73, 2.35, 45.45], [-7.44, 0.39, 43.4], [-6.88, 7.29, 41.68], [-5.83, 2.32, 38.63], [-7.52, 0.36, 36.91], [-8.01, 2.88, 34.88], [-5.46, 2.46, 32.83], [-7.23, 0.5, 31.22], [-4.26, 4.25, 59.78], [-1.8, 3.77, 58.08], [-3.44, 1.83, 56.02], [-3.94, 4.33, 53.98], [-1.5, 3.85, 52.26], [-3.45, 1.83, 49.21], [-1.01, 1.35, 47.49], [-1.6, 3.82, 45.45], [-3.31, 1.87, 43.4], [-0.87, 1.39, 41.68], [-1.7, 3.8, 38.63], [-3.39, 1.84, 36.91], [-3.88, 4.35, 34.85], [-1.36, 3.82, 32.83], [-3.08, 1.93, 31.07]], "largest_force_eV_per_A": 0.062}, "notes_on_the_results": {"warnings": ["AlNbO₄'s bare levels, and so the dipole, are those of its partly filled plane, and may be far from a real surface's. So may the line-up, where the crystals hardly bond.", "Spin–orbit coupling may close or invert Bi₂Te₃'s gap, so its edges may be out by a few tenths of an eV.", "The comparison with measurements had no search of the whole zone, and took every spin–orbit shift from r²SCAN, so it doesn't test how the edges of Bi₂Te₃ are found here."]}, "run_times": ["structure search with the learned potential PET-MAD and D3 (219 atoms): 561 s on 16 vCPUs (AMD EPYC).", "r²SCAN+rVV10 potentials and edges of a bulk crystal in our DFT code, 2 runs (5 to 12 atoms): 6 to 7 s each on 16 vCPUs (AMD EPYC).", "HSE06 band edges of a bulk crystal in our DFT code, 2 runs (5 to 12 atoms): 10 s each on 16 vCPUs (AMD EPYC).", "r²SCAN+rVV10 relaxation of a slab in our DFT code, 3 runs (75 to 219 atoms): 63 to 614 s each on 16 vCPUs (AMD EPYC, Intel Xeon).", "r²SCAN+rVV10 single point of a slab in our DFT code, 3 runs (75 to 219 atoms): 56 to 437 s each on 16 vCPUs (AMD EPYC).", "HSE06 band edges of AlNbO₄, at listed points and over the zone, in our DFT code (12 atoms): 16 s on 16 vCPUs (Intel Xeon).", "HSE06 band edges of Bi₂Te₃, at listed points and over the zone, in our DFT code (5 atoms): 14 s on 16 vCPUs (AMD EPYC).", "HSE06 band edges of Bi₂Te₃ over the zone, without and with spin–orbit coupling, each started from r²SCAN, in our DFT code (5 atoms): 174 s on 16 vCPUs (Intel Xeon)."]}